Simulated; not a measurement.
{"subject": "Diffusion of the Cu vacancy along the (211) twin boundary of CuAl2 (θ phase)", "series": ["Vacancies, alone or with a guest, diffusing along the (211) twin boundary of CuAl2 (θ phase), in which the moving element changes", "Diffusion of the Cu vacancy along grain boundaries of CuAl2 (θ phase), in which the boundary changes"], "method": "Plane-wave PAW r²SCAN, at a cutoff of 450 eV, with no spin–orbit coupling, zero-point energy, tunnelling or entropy. The periodic cell has 144 sites and one defect, 8.4 Å from its images. Its size is fixed, as are the atoms at its second boundary, 14.1 Å away. The perfect crystal's cell has 96 sites, and meshes that are about as dense. A learned potential proposed the defect's forms and the hops between them, some of several atoms at once, within about 4.5 Å of the boundary. An optimiser of ours then relaxed on r²SCAN's forces the forms that might be lowest, and the forms and saddles of the lowest routes, aiming at 0.03 eV/Å, on 5 k-points and with a Gaussian smearing of 0.25 eV. Those runs had no spin. Each relaxed hop was traced from end to end, in steps that move no atom by more than about 1 Å, so a short one may have no points but its ends and its top. No frequencies were calculated. Each energy is a single point on 27 k-points, with a search for lower electronic states, extrapolated from a smearing of 0.15 eV. There the program solves a few k-points and interpolates to the rest, and the search's trials take a coarser mesh. The other methods are such single points on r²SCAN's deciding structures, on 27 k-points, scaled to their own volume of CuAl2: PBEsol (360 eV, lengths × 1.0011) and RPBE (360 eV, lengths × 1.0199). Lengths, charges and moments are r²SCAN's. A route is a chain of hops that carries the defect on without end, at least partly along the named direction, and its migration barrier is its highest point over that defect's lowest form. Either element could hop into the vacancy, making antisites near it (up to three in the search's starts), so the defect is any such group that lacks one Cu atom, and it travels whole. Routes that need a second vacancy are left out. The clean boundary has the crystal's composition, and a strongly bound defect may mean that a real one doesn't. Each migration barrier counts from the lowest state in its own cell, so where the boundary binds the mover it can have a higher one than the crystal and still carry more.", "known_errors": "In random cases without a gap, a second search, twice as hard and on another potential, changed the easiest direction's value by 0.03 eV on average (2% of the mean value), and by over 0.1 eV in 4 of 32, and the other direction's by 0.02 eV on average (1% of the mean value), and by over 0.1 eV in 3 of 32. In tests, mostly of metals' grain boundaries, a new search in a cell of about twice the area changed the easiest direction's value by 0.15 eV on average (8% of the mean value), and by over 0.1 eV in 7 of 12, and the other direction's by 0.13 eV on average (6% of the mean value), and by over 0.1 eV in 3 of 11. One ordered boundary or interface at 0 K isn't a real one, which is more disordered and has many routes. ", "lab_check": "Too few measurements could be compared to pass or fail our migration barriers in conducting compounds. The mean error of r²SCAN was 1.56 eV for 3 loosely measured activation energies of guests in films of TiN (205% of their size, with all of ours too high). Such measurements disagree widely, and a film may have open gaps between its grains.", "clean_boundary": {"method": "r²SCAN", "crystal": "θ phase", "disorientation_deg": 68.16, "energy_J_m2": 0.283, "excess_volume_A": -0.0, "work_of_separation_J_m2": 2.2, "roomiest_hole_radius_A": 2.11, "roomiest_hole_radius_in_the_bulk_A": 1.85, "repeat_in_coincidence_cells": 1, "found_by": "A search of 873 trials on interatomic potentials, ranked by the learned PET-MAD, varied the grains' slide, the boundary's number of atoms and its repeat, at the crystal's composition. r²SCAN relaxed the lowest candidates, and this is the lowest of those that ended soundly, or the simplest that ties with it."}, "in_the_perfect_crystal": [{"defect": "the Cu vacancy", "searched": {"PET-MAD": {"starts": 156, "forms": 106, "paths": 34}, "r²SCAN": {"forms": 8, "paths": 1}}, "forms": [{"form": "A", "emptiest_Cu_site_before_it_was_emptied": {"neighbours_A": {"Cu": [2.4, 2.4], "Al": [2.56, 2.56, 2.56, 2.56, 2.56, 2.56, 2.56, 2.56]}, "next_atom_beyond_those_A": 4.24, "Voronoi_volume_A3": 12.1}, "nearest_atom_to_that_site_now_A": 2.33, "over_the_lowest_form_eV": {"r²SCAN": 0.0}}, {"form": "B", "antisites": ["Al on Cu, 2.6 Å from the empty site"], "element_of_the_empty_site": "Al", "emptiest_Al_site_before_it_was_emptied": {"neighbours_A": {"Cu": [2.56, 2.56, 2.56, 2.56], "Al": [2.7, 2.85, 2.85, 3.07, 3.07, 3.07, 3.07, 3.19, 3.19, 3.19, 3.19]}, "next_atom_beyond_those_A": 4.24, "Voronoi_volume_A3": 15.6}, "nearest_atom_to_that_site_now_A": 2.33, "over_the_lowest_form_eV": {"r²SCAN": 0.74}}, {"form": "C", "antisites": ["Al on Cu, 4.2 Å from the empty site"], "element_of_the_empty_site": "Al", "emptiest_Al_site_before_it_was_emptied": {"neighbours_A": {"Cu": [2.56, 2.56, 2.56, 2.56], "Al": [2.7, 2.85, 2.85, 3.07, 3.07, 3.07, 3.07, 3.19, 3.19, 3.19, 3.19]}, "next_atom_beyond_those_A": 4.24, "Voronoi_volume_A3": 15.6}, "nearest_atom_to_that_site_now_A": 2.5, "over_the_lowest_form_eV": {"r²SCAN": 1.03}}, {"form": "D", "antisites": ["Al on Cu, 2.6 Å from the empty site", "Al on Cu, 2.6 Å from the empty site", "Cu on Al, 2.9 Å from the empty site"], "element_of_the_empty_site": "Al", "emptiest_Al_site_before_it_was_emptied": {"neighbours_A": {"Cu": [2.56, 2.56, 2.56, 2.56], "Al": [2.7, 2.85, 2.85, 3.07, 3.07, 3.07, 3.07, 3.19, 3.19, 3.19, 3.19]}, "next_atom_beyond_those_A": 4.24, "Voronoi_volume_A3": 15.6}, "nearest_atom_to_that_site_now_A": 2.0, "over_the_lowest_form_eV": {"r²SCAN": 1.03}}, {"form": "E", "antisites": ["Al on Cu, 4.2 Å from the empty site", "Cu on Al, 2.6 Å from the empty site"], "element_of_the_empty_site": "Cu", "emptiest_Cu_site_before_it_was_emptied": {"neighbours_A": {"Cu": [2.4, 2.4], "Al": [2.56, 2.56, 2.56, 2.56, 2.56, 2.56, 2.56, 2.56]}, "next_atom_beyond_those_A": 4.24, "Voronoi_volume_A3": 12.1}, "nearest_atom_to_that_site_now_A": 2.33, "over_the_lowest_form_eV": {"r²SCAN": 1.11}}, {"form": "F", "antisites": ["Al on Cu, 4.2 Å from the empty site", "Cu on Al, 4.2 Å from the empty site"], "element_of_the_empty_site": "Cu", "emptiest_Cu_site_before_it_was_emptied": {"neighbours_A": {"Cu": [2.4, 2.4], "Al": [2.56, 2.56, 2.56, 2.56, 2.56, 2.56, 2.56, 2.56]}, "next_atom_beyond_those_A": 4.24, "Voronoi_volume_A3": 12.1}, "nearest_atom_to_that_site_now_A": 2.33, "over_the_lowest_form_eV": {"r²SCAN": 1.13}}], "main_hops": [{"hop": 1, "between_forms": ["A", "A"], "atoms_that_move_A": [["Cu", 2.26]], "Cu_at_the_top": {"neighbours_A": {"Al": [2.42, 2.42, 2.42, 2.42]}, "next_atom_beyond_those_A": 3.14, "Voronoi_volume_A3": 15.7, "Bader_charge_e": -1.63}, "top_over_its_two_ends_eV": {"r²SCAN": [0.84, 0.84]}, "top_over_the_lowest_form_eV": {"r²SCAN": 0.84}}], "lowest_route_in_any_direction": {"hops_in_a_repeat": 2, "repeat_A": 4.8, "highest_hop": 1, "migration_barrier_eV": {"r²SCAN": 0.84, "PBEsol": 0.78, "RPBE": 0.66}}}], "at_the_boundary": [{"defect": "the Cu vacancy", "searched": {"PET-MAD": {"starts": 791, "forms": 263, "paths": 756}, "r²SCAN": {"forms": 12, "paths": 6}}, "forms": [{"form": "A", "emptiest_Cu_site_before_it_was_emptied": {"height_A": 1.74, "neighbours_A": {"Cu": [2.42, 2.47, 2.56], "Al": [2.46, 2.49, 2.49, 2.51, 2.52, 2.52, 2.63]}, "next_atom_beyond_those_A": 3.93, "Voronoi_volume_A3": 11.9}, "nearest_atom_to_that_site_now_A": 2.16, "over_the_lowest_form_eV": {"r²SCAN": 0.0}}, {"form": "B", "emptiest_Cu_site_before_it_was_emptied": {"height_A": 1.82, "neighbours_A": {"Cu": [2.38, 2.46], "Al": [2.49, 2.52, 2.55, 2.57, 2.57, 2.61, 2.62, 2.71]}, "next_atom_beyond_those_A": 3.57, "Voronoi_volume_A3": 12.7}, "nearest_atom_to_that_site_now_A": 2.22, "over_the_lowest_form_eV": {"r²SCAN": 0.04}}, {"form": "C", "emptiest_Cu_site_before_it_was_emptied": {"height_A": 0.71, "neighbours_A": {"Cu": [2.38, 2.42, 2.47], "Al": [2.54, 2.55, 2.56, 2.57, 2.64, 2.67, 2.78]}, "next_atom_beyond_those_A": 3.09, "Voronoi_volume_A3": 12.7}, "nearest_atom_to_that_site_now_A": 2.25, "over_the_lowest_form_eV": {"r²SCAN": 0.05}}, {"form": "D", "emptiest_Cu_site_before_it_was_emptied": {"height_A": 0.71, "neighbours_A": {"Cu": [2.38, 2.42, 2.47], "Al": [2.54, 2.55, 2.56, 2.57, 2.64, 2.67, 2.78]}, "next_atom_beyond_those_A": 3.09, "Voronoi_volume_A3": 12.7}, "nearest_atom_to_that_site_now_A": 1.43, "host_atoms_well_off_their_sites": 1, "over_the_lowest_form_eV": {"r²SCAN": 0.1}}, {"form": "E", "emptiest_Cu_site_before_it_was_emptied": {"height_A": 2.8, "neighbours_A": {"Cu": [2.38, 2.42], "Al": [2.45, 2.48, 2.56, 2.57, 2.58, 2.58, 2.59, 2.6]}, "next_atom_beyond_those_A": 4.16, "Voronoi_volume_A3": 12.0}, "nearest_atom_to_that_site_now_A": 2.26, "over_the_lowest_form_eV": {"r²SCAN": 0.14}}, {"form": "F", "emptiest_Cu_site_before_it_was_emptied": {"height_A": 3.06, "neighbours_A": {"Cu": [2.42, 2.46], "Al": [2.45, 2.46, 2.53, 2.55, 2.56, 2.56, 2.57, 2.58]}, "next_atom_beyond_those_A": 4.15, "Voronoi_volume_A3": 11.9}, "nearest_atom_to_that_site_now_A": 2.28, "over_the_lowest_form_eV": {"r²SCAN": 0.19}}, {"form": "G", "antisites": ["Al on Cu, 2.4 Å from the empty site", "Cu on Al, 2.6 Å from the empty site"], "element_of_the_empty_site": "Cu", "emptiest_Cu_site_before_it_was_emptied": {"height_A": 1.82, "neighbours_A": {"Cu": [2.38, 2.46], "Al": [2.49, 2.52, 2.55, 2.57, 2.57, 2.61, 2.62, 2.71]}, "next_atom_beyond_those_A": 3.57, "Voronoi_volume_A3": 12.7}, "nearest_atom_to_that_site_now_A": 2.01, "over_the_lowest_form_eV": {"r²SCAN": 0.24}}, {"form": "H", "antisites": ["Al on Cu, 2.6 Å from the empty site"], "atoms_between_sites": ["Al", "Cu"], "element_of_the_empty_site": "Al", "emptiest_Al_site_before_it_was_emptied": {"height_A": 1.49, "neighbours_A": {"Cu": [2.57, 2.61, 2.64, 2.71], "Al": [2.64, 2.74, 2.86, 2.93, 2.98, 2.99, 3.0, 3.11, 3.2, 3.2]}, "next_atom_beyond_those_A": 3.93, "Voronoi_volume_A3": 15.4}, "nearest_atom_to_that_site_now_A": 2.05, "over_the_lowest_form_eV": {"r²SCAN": 0.34}}, {"form": "I", "antisites": ["Al on Cu, 2.6 Å from the empty site"], "element_of_the_empty_site": "Al", "emptiest_Al_site_before_it_was_emptied": {"height_A": 1.32, "neighbours_A": {"Cu": [2.46, 2.49, 2.55, 2.56], "Al": [2.63, 2.86, 2.87, 3.06, 3.06, 3.07, 3.09]}, "next_atom_beyond_those_A": 3.13, "Voronoi_volume_A3": 15.5}, "nearest_atom_to_that_site_now_A": 2.31, "over_the_lowest_form_eV": {"r²SCAN": 0.4}}, {"form": "J", "antisites": ["Al on Cu, 4.2 Å from the empty site", "Cu on Al, 2.5 Å from the empty site"], "element_of_the_empty_site": "Cu", "emptiest_Cu_site_before_it_was_emptied": {"height_A": 1.82, "neighbours_A": {"Cu": [2.38, 2.46], "Al": [2.49, 2.52, 2.55, 2.57, 2.57, 2.61, 2.62, 2.71]}, "next_atom_beyond_those_A": 3.57, "Voronoi_volume_A3": 12.7}, "nearest_atom_to_that_site_now_A": 2.23, "over_the_lowest_form_eV": {"r²SCAN": 0.52}}, {"form": "K", "antisites": ["Al on Cu, 4.2 Å from the empty site", "Cu on Al, 2.6 Å from the empty site"], "element_of_the_empty_site": "Cu", "emptiest_Cu_site_before_it_was_emptied": {"height_A": 0.71, "neighbours_A": {"Cu": [2.38, 2.42, 2.47], "Al": [2.54, 2.55, 2.56, 2.57, 2.64, 2.67, 2.78]}, "next_atom_beyond_those_A": 3.09, "Voronoi_volume_A3": 12.7}, "nearest_atom_to_that_site_now_A": 2.13, "over_the_lowest_form_eV": {"r²SCAN": 0.56}}], "main_hops": [{"hop": 1, "between_forms": ["H", "K"], "atoms_that_move_A": [["Al", 2.04], ["Cu", 1.39]], "Al_at_the_top": {"height_A": 1.49, "neighbours_A": {"Cu": [2.48, 2.92], "Al": [2.6, 2.65, 2.65, 2.77, 2.78, 2.95]}, "next_atom_beyond_those_A": 3.29, "Voronoi_volume_A3": 17.5}, "top_over_its_two_ends_eV": {"r²SCAN": [0.41, 0.19]}, "top_over_the_lowest_form_eV": {"r²SCAN": 0.75}}, {"hop": 2, "between_forms": ["J", "I"], "atoms_that_move_A": [["Cu", 2.27]], "Cu_at_the_top": {"height_A": 1.03, "neighbours_A": {"Al": [2.52, 2.52, 2.53, 2.8, 2.88, 3.0, 3.09], "Cu": [2.52, 2.74]}, "next_atom_beyond_those_A": 3.18, "Voronoi_volume_A3": 17.0}, "top_over_its_two_ends_eV": {"r²SCAN": [0.24, 0.36]}, "top_over_the_lowest_form_eV": {"r²SCAN": 0.77}}, {"hop": 3, "between_forms": ["B", "K"], "atoms_that_move_A": [["Cu", 2.15], ["Al", 2.12]], "Cu_at_the_top": {"height_A": 1.1, "neighbours_A": {"Cu": [2.38], "Al": [2.4, 2.49, 2.49, 2.53, 2.55]}, "next_atom_beyond_those_A": 3.03, "Voronoi_volume_A3": 15.5}, "top_over_its_two_ends_eV": {"r²SCAN": [0.73, 0.22]}, "top_over_the_lowest_form_eV": {"r²SCAN": 0.78}}, {"hop": 4, "between_forms": ["C", "I"], "atoms_that_move_A": [["Al", 2.46]], "Al_at_the_top": {"height_A": 0.99, "neighbours_A": {"Cu": [2.36, 2.76, 2.82, 2.84], "Al": [2.54, 2.62, 2.66, 2.67]}, "next_atom_beyond_those_A": 3.32, "Voronoi_volume_A3": 16.8}, "top_over_its_two_ends_eV": {"r²SCAN": [0.73, 0.38]}, "top_over_the_lowest_form_eV": {"r²SCAN": 0.79}}], "lowest_route_along_[01-1]": {"hops_in_a_repeat": 6, "repeat_A": {"[01-1]": 0.84, "normal to [01-1]": 4.8}, "highest_hop": 4, "migration_barrier_eV": {"r²SCAN": 0.79, "PBEsol": 0.88, "RPBE": 0.67}}, "lowest_route_along_the_normal_to_[01-1]": {"hops_in_a_repeat": 6, "repeat_A": {"[01-1]": 0.84, "normal to [01-1]": 4.8}, "highest_hop": 4, "migration_barrier_eV": {"r²SCAN": 0.79, "PBEsol": 0.88, "RPBE": 0.67}}}], "result": {"in the perfect crystal": {"migration_barrier_eV": {"r²SCAN": 0.84, "PBEsol": 0.78, "RPBE": 0.66}}, "along [01-1]": {"migration_barrier_eV": {"r²SCAN": 0.79, "PBEsol": 0.88, "RPBE": 0.67}}, "along the normal to [01-1]": {"migration_barrier_eV": {"r²SCAN": 0.79, "PBEsol": 0.88, "RPBE": 0.67}}, "segregation_energy_eV_negative_if_bound": {"r²SCAN": -0.34, "PBEsol": -0.33, "RPBE": -0.3}, "easiest_top_over_the_lowest_state_in_the_perfect_crystal_eV": {"r²SCAN": 0.45, "PBEsol": 0.55, "RPBE": 0.37}, "easiest_direction_less_the_perfect_crystal_eV": {"r²SCAN": -0.05, "PBEsol": 0.1, "RPBE": 0.01}, "agreement": "In PBEsol the migration barrier is higher along the boundary. In r²SCAN and RPBE the difference is within 0.05 eV of zero. They span 0.15 eV, or 150% of the largest.", "with_the_segregation_energy_counted": {"about": "That difference plus the segregation energy is the change in the activation energy of the flux that this defect carries, while it's dilute and in equilibrium with the perfect crystal. A strongly bound one soon fills its sites, and then gains less. Another defect may carry more.", "easiest_direction_less_the_perfect_crystal_eV": {"r²SCAN": -0.39, "PBEsol": -0.23, "RPBE": -0.29}, "agreement": "The methods agree on the sign. In r²SCAN, PBEsol and RPBE that flux has a lower activation energy along the boundary. They span 0.16 eV, or 41% of the largest."}, "log10_rates": {"about": "The common logarithm of (kT/h) exp(−E/kT), per second, with that migration barrier as E. The prefactor is assumed, and entropies and correlation are left out, so it may be off by a few powers of ten. It's for a defect that is already there.", "at_100_C": {"easiest direction": {"r²SCAN": 2.2, "PBEsol": 1.0, "RPBE": 3.8, "spread": 2.8}, "perfect crystal": {"r²SCAN": 1.5, "PBEsol": 2.4, "RPBE": 4.0, "spread": 2.5}}, "at_400_C": {"easiest direction": {"r²SCAN": 7.2, "PBEsol": 6.6, "RPBE": 8.1, "spread": 1.5}, "perfect crystal": {"r²SCAN": 6.9, "PBEsol": 7.3, "RPBE": 8.2, "spread": 1.3}}}}, "structures": {"of": "the Cu vacancy, at the boundary, relaxed in r²SCAN", "cell_A": [[6.8402, -4.8015, 0.0], [1.689, 9.603, 0.0], [0.0, 0.0, 28.1067]], "boundary_at_z_A": 14.05, "symbols": "Al Al Al Al Al Al Al Al Al Al Al Al Al Al Al Al Cu Cu Cu Cu Cu Cu Cu Cu Al Al Al Al Al Al Al Al Al Al Al Al Al Al Al Al Al Al Al Al Al Al Al Al Al Al Al Al Al Al Al Al Al Al Al Al Al Al Al Al Al Al Al Al Al Al Al Al Al Al Al Al Al Al Al Al Al Al Al Al Al Al Al Al Al Al Al Al Al Al Al Al Al Al Al Al Al Al Al Al Cu Cu Cu Cu Cu Cu Cu Cu Cu Cu Cu Cu Cu Cu Cu Cu Cu Cu Cu Cu Cu Cu Cu Cu Cu Cu Cu Cu Cu Cu Cu Cu Cu Cu Cu Cu Cu Cu Cu", "lowest_form_A": [[5.3, 4.05, 1.02], [6.82, 1.18, 1.32], [2.38, 4.43, 1.5], [3.8, 1.88, 1.7], [5.43, 0.67, 26.75], [0.71, 0.08, 27.03], [3.82, 3.08, 27.09], [7.02, 2.82, 27.39], [6.14, 8.85, 1.02], [7.67, 5.98, 1.32], [3.22, 9.23, 1.5], [4.64, 6.68, 1.7], [6.27, 5.47, 26.75], [1.55, 4.88, 27.03], [4.67, 7.88, 27.09], [7.87, 7.62, 27.39], [1.46, 2.08, 0.71], [7.63, 3.55, 1.82], [1.59, 2.34, 26.37], [3.09, 0.71, 27.65], [2.31, 6.88, 0.71], [8.48, 8.35, 1.82], [2.43, 7.14, 26.37], [3.93, 5.51, 27.65], [1.46, 2.04, 3.27], [3.84, 4.22, 3.68], [6.16, 2.6, 3.71], [8.48, 4.7, 4.02], [5.29, 0.2, 5.62], [7.64, 2.34, 5.94], [2.32, 0.73, 6.08], [4.65, 2.88, 6.37], [2.29, 3.12, 7.98], [3.79, 0.49, 8.33], [6.98, 3.65, 8.37], [0.8, 0.98, 8.72], [6.18, 1.35, 10.32], [0.8, 3.38, 10.55], [3.21, 1.78, 10.83], [5.47, 3.93, 11.09], [3.08, 4.11, 12.69], [7.7, 4.66, 12.87], [5.01, 1.8, 13.03], [1.47, 1.97, 13.33], [3.24, 0.82, 15.02], [1.7, 3.64, 15.36], [6.13, 0.43, 15.49], [4.72, 2.99, 15.73], [7.05, 2.8, 17.27], [4.68, 0.62, 17.7], [2.36, 2.22, 17.74], [0.04, 0.12, 18.04], [3.22, 4.62, 19.64], [0.89, 2.47, 19.98], [6.22, 4.09, 20.09], [3.88, 1.93, 20.39], [6.24, 1.69, 22.0], [4.74, 4.32, 22.34], [1.56, 1.14, 22.39], [7.73, 3.82, 22.75], [2.4, 3.51, 24.32], [7.74, 1.42, 24.6], [5.36, 3.02, 24.8], [3.07, 0.81, 25.08], [2.3, 6.84, 3.27], [4.68, 9.02, 3.68], [7.0, 7.4, 3.72], [9.32, 9.5, 4.02], [6.14, 5.0, 5.62], [8.48, 7.15, 5.95], [3.15, 5.53, 6.08], [5.49, 7.68, 6.37], [3.12, 7.92, 7.98], [4.63, 5.27, 8.32], [7.8, 8.47, 8.36], [1.64, 5.79, 8.72], [6.95, 6.06, 10.29], [1.64, 8.13, 10.59], [4.0, 6.58, 10.78], [6.35, 8.79, 11.0], [3.95, 8.93, 12.7], [8.76, 9.46, 13.01], [5.55, 6.59, 13.03], [2.24, 6.83, 13.28], [4.03, 5.64, 15.05], [2.54, 8.45, 15.32], [6.98, 5.21, 15.49], [5.57, 7.79, 15.73], [7.91, 7.59, 17.3], [5.51, 5.42, 17.7], [3.2, 7.04, 17.71], [0.87, 4.94, 18.04], [4.07, 9.42, 19.64], [1.74, 7.27, 19.96], [7.06, 8.89, 20.09], [4.73, 6.73, 20.39], [7.08, 6.49, 22.0], [5.59, 9.12, 22.34], [2.4, 5.94, 22.39], [8.58, 8.62, 22.74], [3.25, 8.31, 24.32], [8.59, 6.22, 24.6], [6.21, 7.82, 24.8], [3.91, 5.61, 25.08], [5.32, 0.29, 3.06], [3.8, 1.74, 4.25], [2.29, 3.19, 5.42], [8.49, 4.67, 6.58], [6.13, 1.34, 7.75], [4.64, 2.81, 8.93], [3.14, 4.25, 10.12], [0.77, 0.88, 11.26], [5.39, 4.18, 13.6], [7.03, 2.77, 14.65], [0.88, 1.27, 15.85], [3.18, 4.56, 17.09], [4.71, 3.09, 18.27], [6.23, 1.63, 19.44], [0.04, 0.14, 20.6], [2.39, 3.47, 21.77], [3.9, 1.99, 22.95], [5.4, 0.55, 24.16], [7.75, 3.9, 25.31], [6.17, 5.09, 3.06], [4.65, 6.54, 4.25], [3.14, 8.0, 5.42], [9.32, 9.47, 6.58], [6.98, 6.13, 7.76], [5.46, 7.61, 8.91], [4.0, 9.06, 10.12], [1.6, 5.72, 11.27], [7.79, 7.25, 12.31], [6.32, 8.97, 13.56], [7.9, 7.56, 14.75], [1.7, 6.09, 15.82], [4.05, 9.35, 17.08], [5.56, 7.89, 18.27], [7.08, 6.42, 19.44], [0.88, 4.94, 20.6], [3.24, 8.27, 21.77], [4.75, 6.79, 22.95], [6.24, 5.35, 24.16], [8.59, 8.7, 25.31]], "top_of_the_easiest_route_A": [[5.3, 4.05, 1.02], [6.82, 1.18, 1.32], [2.38, 4.43, 1.5], [3.8, 1.88, 1.7], [5.43, 0.67, 26.75], [0.71, 0.08, 27.03], [3.82, 3.08, 27.09], [7.02, 2.82, 27.39], [6.14, 8.85, 1.02], [7.67, 5.98, 1.32], [3.22, 9.23, 1.5], [4.64, 6.68, 1.7], [6.27, 5.47, 26.75], [1.55, 4.88, 27.03], [4.67, 7.88, 27.09], [7.87, 7.62, 27.39], [1.46, 2.08, 0.71], [7.63, 3.55, 1.82], [1.59, 2.34, 26.37], [3.09, 0.71, 27.65], [2.31, 6.88, 0.71], [8.48, 8.35, 1.82], [2.43, 7.14, 26.37], [3.93, 5.51, 27.65], [1.47, 2.07, 3.27], [3.86, 4.25, 3.68], [6.17, 2.62, 3.72], [8.49, 4.72, 4.01], [5.33, 0.26, 5.63], [7.67, 2.41, 5.94], [2.34, 0.78, 6.07], [4.68, 2.94, 6.36], [2.35, 3.22, 7.98], [3.85, 0.58, 8.3], [7.03, 3.74, 8.39], [0.85, 1.09, 8.68], [6.23, 1.44, 10.33], [0.86, 3.54, 10.56], [3.25, 1.89, 10.76], [5.57, 4.07, 11.1], [3.24, 4.22, 12.69], [7.9, 5.02, 13.01], [4.81, 1.8, 13.03], [1.58, 2.11, 13.27], [3.18, 0.82, 15.07], [1.59, 3.46, 15.48], [6.06, 0.28, 15.6], [4.76, 2.93, 15.77], [6.97, 2.55, 17.39], [4.6, 0.53, 17.76], [2.31, 2.09, 17.76], [-0.05, -0.03, 17.97], [3.18, 4.54, 19.66], [0.85, 2.38, 19.98], [6.19, 3.99, 20.11], [3.83, 1.84, 20.43], [6.22, 1.62, 22.03], [4.71, 4.27, 22.35], [1.53, 1.07, 22.39], [7.7, 3.76, 22.75], [2.4, 3.49, 24.32], [7.72, 1.4, 24.61], [5.35, 2.99, 24.81], [3.05, 0.78, 25.1], [2.31, 6.87, 3.27], [4.7, 9.05, 3.68], [7.02, 7.42, 3.72], [9.34, 9.53, 4.01], [6.17, 5.06, 5.62], [8.52, 7.22, 5.94], [3.19, 5.58, 6.07], [5.52, 7.74, 6.35], [3.18, 8.01, 7.97], [4.69, 5.37, 8.3], [7.87, 8.55, 8.36], [1.7, 5.88, 8.73], [7.02, 6.19, 10.27], [1.71, 8.31, 10.62], [4.09, 6.68, 10.74], [6.38, 8.93, 11.0], [4.05, 9.12, 12.64], [8.84, 9.62, 13.13], [5.57, 6.61, 13.06], [2.68, 6.9, 13.28], [4.04, 5.54, 15.12], [1.14, 8.1, 15.04], [6.72, 5.44, 15.57], [5.48, 7.84, 15.72], [7.84, 7.45, 17.27], [5.4, 5.33, 17.81], [3.1, 6.98, 17.62], [0.82, 4.76, 18.08], [4.0, 9.35, 19.63], [1.7, 7.17, 19.94], [7.01, 8.78, 20.11], [4.68, 6.65, 20.39], [7.05, 6.42, 21.99], [5.54, 9.07, 22.36], [2.37, 5.88, 22.4], [8.54, 8.55, 22.76], [3.23, 8.29, 24.3], [8.57, 6.2, 24.6], [6.19, 7.79, 24.8], [3.9, 5.59, 25.09], [5.33, 0.3, 3.06], [3.82, 1.78, 4.24], [2.32, 3.25, 5.42], [8.52, 4.74, 6.57], [6.19, 1.42, 7.76], [4.7, 2.9, 8.93], [3.22, 4.36, 10.13], [0.85, 1.06, 11.21], [7.13, 2.59, 12.52], [5.6, 4.1, 13.72], [0.71, 0.95, 15.68], [3.12, 4.44, 17.11], [4.67, 2.99, 18.31], [6.17, 1.5, 19.5], [-0.01, 0.05, 20.59], [2.36, 3.4, 21.79], [3.87, 1.94, 22.97], [5.38, 0.51, 24.17], [7.74, 3.88, 25.31], [6.18, 5.1, 3.06], [4.66, 6.58, 4.24], [3.16, 8.05, 5.41], [9.37, 9.55, 6.57], [7.03, 6.22, 7.74], [5.53, 7.71, 8.9], [4.04, 9.17, 10.09], [1.71, 5.83, 11.3], [7.83, 7.43, 12.28], [6.35, 9.01, 13.58], [7.85, 7.48, 14.72], [1.61, 5.91, 15.77], [3.96, 9.28, 17.07], [5.48, 7.81, 18.28], [7.04, 6.34, 19.42], [0.85, 4.85, 20.63], [3.2, 8.2, 21.76], [4.72, 6.74, 22.94], [6.22, 5.32, 24.16], [8.58, 8.68, 25.31]]}, "run_times": ["search for forms and paths on the learned potential PET-MAD (143 atoms): 5,095 s on 16 vCPUs (AMD EPYC).", "r²SCAN relaxations of forms, paths and saddles in the DFT code, 21 runs (95 to 143 atoms): 101 to 630 s each on 8 vCPUs (AMD EPYC, Intel Xeon).", "search for forms and paths on the learned potential PET-MAD, 6 runs (95 to 143 atoms): 2 to 1,118 s each on 8 vCPUs (AMD EPYC).", "r²SCAN single point, with a search for lower electronic states, in the DFT code, 15 runs (143 atoms): 296 to 454 s each on 16 vCPUs (AMD EPYC, Intel Xeon).", "PBEsol stresses of the perfect crystal, for its lattice, in the DFT code (6 atoms): 51 s on 16 vCPUs (AMD EPYC).", "PBEsol single point, with a search for lower electronic states, in the DFT code, 5 runs (143 to 144 atoms): 15 to 18 s each on one H200.", "RPBE stresses of the perfect crystal, for its lattice, in the DFT code (6 atoms): 49 s on 16 vCPUs (AMD EPYC).", "RPBE single point, with a search for lower electronic states, in the DFT code, 5 runs (143 to 144 atoms): 15 to 20 s each on one H200.", "r²SCAN single point, with a search for lower electronic states, in the DFT code (144 atoms): 30 s on one H200.", "r²SCAN single point, with a search for lower electronic states, in the DFT code, 8 runs (95 to 96 atoms): 247 to 474 s each on 8 vCPUs (AMD EPYC, Intel Xeon).", "PBEsol single point, with a search for lower electronic states, in the DFT code, 3 runs (95 to 96 atoms): 120 to 180 s each on 8 vCPUs (AMD EPYC).", "RPBE single point, with a search for lower electronic states, in the DFT code, 3 runs (95 to 96 atoms): 129 to 175 s each on 8 vCPUs (AMD EPYC)."]}